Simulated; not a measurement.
{"title": "Diffusion of P through Ir, as an interstitial", "series": ["Light impurities in Ir, between the sites", "P in elemental metals, between the sites"], "method": "Plane-wave PAW DFT in VASP 6.6.1, in a neutral periodic cell of the ideal crystal, of fixed size, with no spin–orbit coupling. The supercells have no spin, though PBEsol tested the guest's main structures for a moment. The learned potentials PET-OMat-S 1.0 and PET-MAD-S 1.6 proposed structures and shaped the optimiser's steps, and give none of the values. r²SCAN relaxed them with quicker settings: a coarse 2×2×2 k-mesh, a smearing of 0.2 eV, a cutoff of 400 eV, and softer PAW datasets, some with fewer semicore shells. Those also gave the guest's force constants, by central differences with the host held still. Its final energies are single points at 500 eV, with the recommended or harder datasets, on a 5×5×5 mesh in the coarse mesh's density (Harris's energy), extrapolated from a smearing of 0.1 eV to none. For those each structure was given any symmetry that it had within 0.1 Å, and stretched to those datasets' lattice, which was relaxed at 800 eV. r²SCAN+rVV10, PBEsol and RPBE gave single points at those structures on the coarse mesh, stretched to each one's own lattice (for r²SCAN+rVV10 only to first order, by the pressure), and take r²SCAN's correction for the mesh and its force constants. Each relaxed its own gases and elements.", "search": "Between them the potentials found 6 forms and tried 51 paths. r²SCAN's runs on those that could matter numbered 3 for single points, 1 for relaxations and 1 for searches for saddles. Each new saddle that converged was followed down to its ends. Twenty random cases were searched again, harder and from another seed but with the same potentials. They gave no path that was over 0.02 eV (1%) lower. The guest may push out a host atom that stays near, but the crystal has no other defect. In a real film, grain boundaries are often much faster than the lattice.", "definitions": "A migration barrier is the highest saddle of the lowest path found on which the guest can travel without end in those directions, over its lowest form. Directions are on the conventional cell's three axes. The diffusivity is a lone interstitial's, from harmonic transition-state theory for each hop found, summed over the crystal's network of them. It counts only the guest's own vibrations, and leaves out the host's, tunnelling, recrossing, expansion, melting and changes of phase. The theory fails where a barrier is under a few kT, and an error of 0.1 eV is 0.75 decades at 400 °C. The activation energy and D₀ are those of the tangent to ln D against 1/kT. The permeability is the interstitials' steady flux times a film's thickness, with 1 bar of each named gas on one side and no guest on the other. It assumes a dilute solution, surfaces in equilibrium with the gases, and that no compound of the guest forms, so under a reactive gas it's only a coefficient, to be scaled down to the guest's real activity. A relaxation volume is the defect's swelling of the crystal at a fixed shape: the rise in the cell's pressure times its volume, over the bulk modulus for an even scaling of the perfect crystal. A free crystal's can differ much where the crystal is anisotropic or its atoms shift under pressure, and a small one even in sign. The strain energy is roughly what the even swelling would release, and hasn't been taken off.", "known_errors": "We found no sound measurement for this sort of guest and host, so these values are unchecked. In tests, a still finer mesh moved barriers by up to 0.04 eV (3%) in eight cases, harder datasets at 600 eV by up to 0.01 eV (1%) in six, and a self-consistent density by as much in five. The fine mesh's own correction can be 0.2 eV (about 10%), so the path that the coarse one chose may not be quite the lowest. The cell's size wasn't tested. Relaxation volumes come from the coarse mesh, and were up to 12% off for five interstitials, and probably about 20% for copper's vacancy, though one doubtful test gave 50%. A hop that seemed to lie well under the highest had only one single point, which can miss its top.", "doubts": ["Some of these results are doubtful; see the notes after them."], "host": {"name": "Ir", "structure": "face-centred cubic", "space_group": "Fm-3m (225)", "r²SCAN lattice constants, Å": [3.853, 3.853, 3.853], "r²SCAN bulk modulus, under a uniform stretch with no relaxation, GPa": 378, "supercell": "108 sites, about 12 Å or more from their images"}, "traps": "In r²SCAN, a vacancy binds this guest by 3.65 eV. With vacancies in equilibrium, r²SCAN has only about 10^-17 of the guests as interstitials at 400 °C. So a measured diffusivity would be that much lower, unless the guest moves faster with vacancies, which wasn't calculated. Such traps lower the effective diffusivity, but not the steady permeation by interstitials.", "values": {"migration barrier in all three dimensions, eV": {"static": {"r²SCAN": 2.28, "r²SCAN+rVV10": 2.31, "PBEsol": 2.3, "RPBE": 2.14}, "with zero-point energies": {"r²SCAN": 2.26, "r²SCAN+rVV10": 2.29, "PBEsol": 2.28, "RPBE": 2.12}}, "agreement": "r²SCAN, r²SCAN+rVV10, PBEsol and RPBE put the lowest static barrier from 2.14 to 2.31 eV, a spread of 7% of r²SCAN's value.", "diffusivity": {"log₁₀ D, with D in m²/s": {"100 °C": {"r²SCAN": -36.9, "r²SCAN+rVV10": -37.3, "PBEsol": -37.1, "RPBE": -35.0}, "400 °C": {"r²SCAN": -23.2, "r²SCAN+rVV10": -23.4, "PBEsol": -23.3, "RPBE": -22.1}, "800 °C": {"r²SCAN": -16.8, "r²SCAN+rVV10": -17.0, "PBEsol": -16.9, "RPBE": -16.2}}, "activation energy at 400 °C, eV": {"r²SCAN": 2.28, "r²SCAN+rVV10": 2.31, "PBEsol": 2.3, "RPBE": 2.14}, "log₁₀ D₀ at 400 °C, with D₀ in m²/s": {"r²SCAN": -6.1, "r²SCAN+rVV10": -6.1, "PBEsol": -6.1, "RPBE": -6.1}}, "log₁₀ of the permeability, in atoms m⁻¹ s⁻¹": {"under P₂": {"100 °C": {"r²SCAN": -45.3, "r²SCAN+rVV10": -45.0, "PBEsol": -46.0, "RPBE": -43.9}, "400 °C": {"r²SCAN": -17.3, "r²SCAN+rVV10": -17.1, "PBEsol": -17.7, "RPBE": -16.5}, "800 °C": {"r²SCAN": -4.3, "r²SCAN+rVV10": -4.2, "PBEsol": -4.5, "RPBE": -3.8}}, "under PH₃ and H₂": {"100 °C": {"r²SCAN": -51.6, "r²SCAN+rVV10": -51.3, "PBEsol": -53.7, "RPBE": -48.0}, "400 °C": {"r²SCAN": -18.4, "r²SCAN+rVV10": -18.2, "PBEsol": -19.5, "RPBE": -16.4}, "800 °C": {"r²SCAN": -2.8, "r²SCAN+rVV10": -2.8, "PBEsol": -3.6, "RPBE": -1.6}}}}, "the lowest form, in r²SCAN": {"form": "The guest lies 1.93 Å from the nearest site, which is one of Ir.", "guest's nearest atoms' distances, Å": {"Ir": [2.17, 2.17, 2.17, 2.17, 2.17, 2.17]}, "guest's Bader charge, e": 0.82, "guest's Bader volume, Å³": 7.7, "quanta of the guest's vibrations, meV": [63, 63, 63], "relaxation volume, Å³": 19.3, "strain energy of the fixed cell, eV": 0.29, "atoms around the guest (x y z from it, Å)": "Ir 0.00 0.00 -2.17; Ir 0.00 0.00 2.17; Ir -2.17 0.00 0.00; Ir 2.17 0.00 0.00; Ir 0.00 -2.17 0.00; Ir 0.00 2.17 0.00; Ir -1.95 -1.95 -1.95; Ir -1.95 1.95 -1.95; Ir 1.95 -1.95 -1.95; Ir 1.95 1.95 -1.95; Ir -1.95 -1.95 1.95; Ir -1.95 1.95 1.95; Ir 1.95 -1.95 1.95; Ir 1.95 1.95 1.95"}, "the highest saddle for travel in all three dimensions, in r²SCAN": {"on a hop in which": "the guest moves 1.67 Å", "form": "The guest lies 1.57 Å from the nearest site, which is one of Ir.", "guest's nearest atoms' distances, Å": {"Ir": [2.04, 2.04, 2.04, 2.3]}, "guest's Bader charge, e": 1.22, "guest's Bader volume, Å³": 7.7, "quanta of the guest's vibrations across the path, meV": [79, 79], "relaxation volume, Å³": 22.0, "strain energy of the fixed cell, eV": 0.37, "atoms around the guest (x y z from it, Å)": "Ir -0.88 -1.62 0.88; Ir 1.62 0.88 0.88; Ir -0.88 0.88 -1.62; Ir 1.33 -1.33 -1.33; Ir -0.65 0.65 2.61; Ir -0.65 2.61 0.65; Ir -2.61 0.65 0.65; Ir 1.27 -1.27 2.60; Ir -2.60 -1.27 -1.27; Ir 1.27 2.60 -1.27"}, "path": {"about": "These hops can be repeated without end, with any steps between forms that differ by under 0.35 Å, which are taken to have no barrier and aren't listed. Energies here are r²SCAN's with the quicker settings, which can be 0.1 eV or more off, over form A, which is the lowest. A form with no energy wasn't fully relaxed in DFT, and its shape may be a learned potential's.", "forms": {"A": {"energy, eV": 0.0, "form": "The guest lies 1.93 Å from the nearest site, which is one of Ir.", "guest's nearest atoms' distances, Å": {"Ir": [2.17, 2.17, 2.17, 2.17, 2.17, 2.17]}}, "B": {"energy, eV": null, "form": "The guest lies 1.67 Å from the nearest site, which is one of Ir.", "guest's nearest atoms' distances, Å": {"Ir": [2.09, 2.09, 2.09, 2.09]}}}, "hops": [{"from": "A", "to": "B", "in which": "the guest moves 1.67 Å", "top, eV": 2.35}, {"from": "B", "to": "A", "in which": "the guest moves 1.67 Å", "top, eV": 2.35}]}, "notes_on_the_results": {"doubts": ["The fixed cell holds 0.29 eV of strain with the lowest interstitial, and in a larger one its energy would probably be lower by half of that or more.", "The fixed cell holds 0.37 eV of strain with the highest saddle, and in a larger one its energy would probably be lower by half of that or more."]}, "run_times": ["a perfect crystal, relaxed in r²SCAN in VASP, 3 runs (1 atoms): 59 to 123 s each on 32 vCPUs (AMD EPYC, Intel Xeon).", "a perfect crystal, relaxed in PBEsol in VASP, 2 runs (1 atoms): 42 to 45 s each on 32 vCPUs (AMD EPYC).", "a perfect crystal, relaxed in RPBE in VASP, 2 runs (1 atoms): 52 to 57 s each on 32 vCPUs (AMD EPYC).", "a perfect crystal, relaxed in r²SCAN+rVV10 in VASP, 2 runs (1 atoms): 91 to 92 s each on 32 vCPUs (AMD EPYC).", "a reference gas, relaxed in r²SCAN in VASP, with its vibrations, 3 runs (2 to 4 atoms): 186 to 377 s each on 16 vCPUs (AMD EPYC).", "a reference gas, relaxed in PBEsol in VASP, with its vibrations, 3 runs (2 to 4 atoms): 65 to 195 s each on 16 vCPUs (AMD EPYC, Intel Xeon).", "a reference gas, relaxed in RPBE in VASP, with its vibrations, 3 runs (2 to 4 atoms): 90 to 153 s each on 16 vCPUs (AMD EPYC).", "a reference gas, relaxed in r²SCAN+rVV10 in VASP, with its vibrations, 3 runs (2 to 4 atoms): 446 to 859 s each on 16 vCPUs (AMD EPYC).", "single points in r²SCAN and r²SCAN+rVV10 in VASP, with Bader charges by critic2, and r²SCAN's levels on the fine mesh, 3 runs (108 to 109 atoms): 2,092 to 2,922 s each on 32 vCPUs (AMD EPYC, Intel Xeon).", "a PBEsol single point in VASP, on the coarse mesh, 3 runs (108 to 109 atoms): 618 to 760 s each on 16 vCPUs (Intel Xeon).", "a RPBE single point in VASP, on the coarse mesh, 3 runs (108 to 109 atoms): 910 to 1,024 s each on 16 vCPUs (AMD EPYC, Intel Xeon).", "a search for forms and paths with the learned potential PET-OMat-S 1.0, which only proposes structures (109 atoms): 472 s on 8 vCPUs (AMD EPYC).", "a search for forms and paths with the learned potential PET-MAD-S 1.6, which only proposes structures (109 atoms): 999 s on 8 vCPUs (AMD EPYC).", "the choice of the next runs, with any further paths from the learned potential PET-OMat-S 1.0, 3 runs: 2 to 3 s each on 4 vCPUs (AMD EPYC, Intel Xeon).", "a r²SCAN single point in VASP, to screen a proposed structure, 3 runs (109 atoms): 972 to 1,644 s each on 16 vCPUs (AMD EPYC, Intel Xeon).", "a r²SCAN relaxation in VASP, with the guest's force constants (109 atoms): 2,782 s on 32 vCPUs (Intel Xeon).", "a r²SCAN search for a saddle in VASP, with the guest's force constants and a descent to its ends (109 atoms): 4,973 s on 32 vCPUs (AMD EPYC).", "PBEsol single points in VASP, with and without spin, 2 runs (109 atoms): 2,594 to 2,964 s each on 16 vCPUs (AMD EPYC)."]}